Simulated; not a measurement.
{"material": "P-6m2 MoP(10-11) on Pmn2₁ Cu₂HgSiSe₄(110)", "family": "metals on semiconductors and insulators", "design": {"substrate": "Cu2HgSiSe4", "film": "MoP", "fit": 1}, "method": "One abrupt interface between two stoichiometric slabs in vacuum, at 0 K, with the film strained to the substrate. Indices are on the axes of each space group's standard setting. Each crystal was relaxed beforehand in r²SCAN+rVV10 in VASP. The learned potential PET-MAD ranked its faces and endings, and with D3 chose the arrangement, and but for magnetic metals and some other magnets set the film's thinning and inner displacements and each slab's far face, which DFT holds as they are. r²SCAN+rVV10 in our DFT code (PAW, 480 eV, dipole correction) relaxed up to 6 Å on each side of the interface, and the same atoms of each slab alone, for up to three pairs of endings. The values are those of the pair with the highest work of separation less the cost of its two cuts, which is the potential's less what the bare slabs gain in DFT. Band edges are those of the unstrained bulk crystals in HSE06, plus any spin–orbit shift from r²SCAN in VASP, lined up by the atoms' potentials in each slab's middle, and followed to the interface along any field there.", "check_against_measurements": {"summary": "The barriers were compared with published measurements on 249 pairs, whatever face was measured and with a pair's two barriers related by its measured gap, and were 0.45 eV off for electrons and 0.53 for holes (root mean square), with the largest misses on wide gaps. Their differences between two substrates under one metal beat predicting none, though for electrons only narrowly without the gaps of over 5 eV, but those between two metals on one substrate didn't: they were 0.44 eV off against 0.38, though 70% of those measured at 0.2 eV or more had the right sign. The works were compared with those of 62 pairs, mostly from liquid drops on ceramics or glass and then raised by 28% (the median by which the solid metals' calculated surface energies exceed their liquids' measured surface tensions), and were 0.76 J/m² too high on average, most of all on nitrides, SiC and diamond, and their differences were worse than predicting none (1.04 against 0.54 J/m²). The dipole is unchecked. Where two metals' barriers were calculated to differ by 0.65 eV or more, the measured difference was typically a third of that, so a ranking of metals is the calculation's, and may not hold in real contacts. The 25 electron barriers that were calculated at 0.6 eV or less, with 1.5 eV or more for holes, were 0.5 eV too low on average. About a fifth of the library was added after this comparison: most of its magnets, ordered alloys and semimetals, every crystal of over 24 atoms, and those with Pr, Nd or a noble gas. Eleven electron barriers with those metals, seven of them Cr's, were then 0.77 eV off, or 0.43 without Cr on BN, which was 2.2 eV too low. Three more were stopped unfinished.", "properties": {"electron barrier": {"bar": "missed, with an error in a change of substrate of 0.63 eV, against a bar of 0.40 and 1.31 for predicting no change", "least_change_taken_as_resolved": "0.65 eV"}, "hole barrier": {"bar": "missed, with an error in a change of substrate of 0.80 eV, against a bar of 0.40 and 1.71 for predicting no change", "least_change_taken_as_resolved": "0.8 eV"}}, "failed": {"a barrier's change between two metals on one substrate": "an error of 0.44 eV, against a bar of 0.40 and 0.38 for predicting no change", "work of separation": "an error in a change of 1.04 J/m², against a bar of 0.45 and 0.54 for predicting no change"}}, "known_limit": "Against measurements of liquid metals on crystals with a gap, this method's works of separation did worse than predicting no change. They are those of ideal, clean faces, and can be many times the measured ones, above all on diamond, SiC and nitrides.", "warnings": ["Spin–orbit coupling may close or invert Cu₂HgSiSe₄'s gap, which these edges don't allow for, so they may be out by a few tenths of an eV.", "Nothing tests how far the two crystals would react in time, or whether this interface could be grown. Other faces, endings or oxygen contents can give very different values."], "caution": "Some of these results are doubtful; see the notes after them.", "substrate": {"formula": "Cu2HgSiSe4", "space_group": "Pmn2_1", "lattice_lengths_A": [8.003, 6.772, 6.574], "face": "(110)", "cells_in_the_ending": 1, "outer_planes_before_relaxing": "HgSe, CuSe at 0.4 Å, CuSe at 1.3 Å, SiSe at 1.8 Å", "on_the_relaxed_bare_face": "each element's outermost atom lies at a depth of 0.0 Å for Se, 0.7 Å for Hg, 1.1 Å for Cu and 1.7 Å for Si", "hse06_gap_eV": 1.04, "r2scan_rvv10_gap_without_spin_orbit_coupling_eV": 0.31, "spin_orbit_coupling_included": true, "bare_ionisation_energy_eV": 5.37, "bare_electron_affinity_eV": 4.33}, "film": {"formula": "MoP", "space_group": "P-6m2", "lattice_lengths_A": [3.229, 3.229, 3.18], "face": "(10-11)", "cells_in_the_ending": 1, "outer_planes_before_relaxing": "Mo, P at 0.4 Å, Mo at 2.1 Å, P at 2.5 Å", "on_the_relaxed_bare_face": "each element's outermost atom lies at a depth of 0.0 Å for Mo and 0.1 Å for P", "note": "The lattice lengths are the unstrained crystal's, and the bare levels the strained film's.", "bare_work_function_eV": 4.21}, "fit": "5 cells of MoP(10-11) on 1 of Cu₂HgSiSe₄(110), with [1-10-1] along [001], in 68.9 Å² and 140 atoms; the film is strained by +4.3% and −3.4% in the plane and +0.0% along its normal", "values": {"electron_barrier_eV": -0.02, "hole_barrier_eV": 1.06, "work_of_separation_J_per_m2": 1.49, "shortest_distance_across_A": 2.25, "interface_dipole_eV": -0.1}, "standard_errors": {"electron_barrier_eV": 0.2, "hole_barrier_eV": 0.2, "interface_dipole_eV": 0.2}, "definitions": {"electron_barrier_eV": "The substrate's conduction edge less the Fermi level.", "hole_barrier_eV": "The Fermi level less the substrate's valence edge.", "work_of_separation_J_per_m2": "The energy to part the interface into two relaxed slabs, with the film still strained.", "shortest_distance_across_A": "The shortest distance between an atom of the substrate and one of the film.", "interface_dipole_eV": "How far joining raises the film's levels against the substrate's, from where a common vacuum level puts them.", "standard_errors": "Rough allowances for tied endings, a field in a slab, charge in r²SCAN's bands or a semimetal's gap on the k-mesh. They aren't statistical, and leave out the method's own error."}, "search": ["the learned potential PET-MAD, with D3's dispersion, relaxed 32 placings, and has a work of separation of 1.64 J/m² for this one", "Cu₂HgSiSe₄ ends, before relaxing and in one cell of its face, in HgSe, CuSe at 0.4 Å, CuSe at 1.3 Å, SiSe at 1.8 Å", "MoP ends, before relaxing and in one cell of its face, in Mo, P at 0.4 Å, Mo at 2.1 Å, P at 2.5 Å"], "other_endings": [], "bonding": "shortest distance across 2.25 Å (P–Cu, the film's atom first); contacts within 1.17 times their covalent radii and 0.7 Å of both atoms' shortest: P–Cu 2.9 per nm² at 2.25–2.36 Å, Mo–Se 8.7 per nm² at 2.50–2.80 Å, Mo–Si 1.5 per nm² at 2.65 Å, Mo–Cu 5.8 per nm² at 2.71–3.05 Å, P–Hg 1.5 per nm² at 2.74 Å, Mo–Hg 4.4 per nm² at 2.83–3.24 Å", "structure": {"cell_A": [[6.574, 0.0, 0.0], [0.0, 10.484, 0.0], [0.0, 0.0, 50.4]], "symbols": "Hg Se Cu Se Cu Se Si Se Se Si Se Cu Se Cu Se Hg Hg Se Cu Se Cu Se Si Se Se Si Se Cu Se Cu Se Hg Hg Se Cu Se Cu Se Si Se Se Si Se Cu Se Cu Se Hg Hg Se Cu Se Cu Se Si Se Se Si Se Cu Se Cu Se Hg Hg Se Cu Se Cu Se Si Se Se Si Se Cu Se Cu Se Hg P Mo P Mo P Mo P Mo P Mo P Mo P Mo P Mo P Mo P Mo P Mo P Mo P Mo P Mo P Mo P Mo P Mo P Mo P Mo P Mo P Mo P Mo P Mo P Mo P Mo P Mo P Mo P Mo P Mo P Mo", "substrate_atoms": 80, "positions_from_the_learned_potential_A": [[6.31, 10.17, 7.49], [3.85, 9.75, 6.83], [3.16, 1.23, 7.92], [0.99, 1.95, 7.35], [6.24, 6.21, 8.73], [4.08, 6.26, 7.94], [3.35, 8.3, 8.54], [1.03, 8.16, 8.62], [4.4, 2.77, 9.17], [0.1, 2.55, 9.36], [1.03, 4.6, 9.72], [3.46, 4.91, 9.77], [4.19, 9.03, 10.57], [0.02, 9.26, 10.5], [0.64, 1.05, 11.03], [3.31, 1.07, 10.97], [6.56, 5.49, 12.03], [3.91, 5.48, 12.03], [3.29, 7.77, 12.42], [0.91, 8.0, 12.44], [0.01, 1.87, 13.19], [4.2, 1.94, 13.42], [3.34, 4.05, 13.73], [1.05, 3.91, 13.9], [4.33, 8.8, 14.3], [0.05, 8.66, 14.47], [0.91, 0.29, 14.79], [3.29, 0.35, 15.01], [4.2, 4.71, 15.76], [0.01, 4.94, 15.79], [0.62, 7.23, 16.17], [3.28, 7.22, 16.18], [6.56, 1.12, 17.2], [3.91, 1.11, 17.2], [3.29, 3.39, 17.59], [0.91, 3.63, 17.61], [0.01, 7.98, 18.36], [4.2, 8.05, 18.59], [3.34, 10.15, 18.9], [1.05, 10.01, 19.07], [4.33, 4.43, 19.47], [0.05, 4.29, 19.64], [0.91, 6.4, 19.96], [3.29, 6.46, 20.18], [4.2, 0.33, 20.93], [0.01, 0.57, 20.95], [0.62, 2.85, 21.34], [3.28, 2.84, 21.35], [6.56, 7.23, 22.36], [3.91, 7.22, 22.37], [3.29, 9.5, 22.76], [0.91, 9.74, 22.78], [0.01, 3.61, 23.53], [4.2, 3.67, 23.76], [3.34, 5.78, 24.07], [1.05, 5.64, 24.24], [4.33, 0.06, 24.64], [0.05, 10.4, 24.81], [0.91, 2.02, 25.13], [3.29, 2.09, 25.35], [4.2, 6.44, 26.1], [0.01, 6.68, 26.12], [0.56, 8.94, 26.48], [3.14, 8.82, 26.23], [0.11, 3.45, 27.34], [4.0, 3.07, 27.47], [3.41, 5.3, 28.38], [1.04, 5.74, 28.2], [6.47, 9.75, 28.66], [4.11, 9.72, 28.57], [3.36, 1.36, 28.82], [1.11, 1.32, 28.75], [4.59, 6.75, 30.11], [0.3, 6.15, 30.45], [0.88, 8.52, 30.43], [3.23, 8.93, 30.81], [4.23, 1.24, 30.96], [0.32, 0.82, 30.92], [6.56, 3.56, 30.84], [3.2, 4.47, 30.82], [5.76, 10.06, 43.57], [4.21, 1.38, 43.05], [5.92, 1.96, 41.44], [5.72, 10.05, 41.06], [0.84, 0.16, 39.34], [5.89, 1.96, 38.98], [4.97, 0.46, 37.25], [0.82, 0.18, 36.9], [5.13, 2.85, 35.17], [4.96, 0.46, 34.8], [0.14, 1.02, 33.11], [2.54, 0.72, 32.82], [3.13, 7.96, 43.57], [1.58, 9.77, 43.05], [3.29, 10.34, 41.44], [3.09, 7.95, 41.06], [4.79, 8.54, 39.34], [3.26, 10.35, 38.98], [2.34, 8.85, 37.25], [4.76, 8.56, 36.89], [2.54, 0.77, 35.19], [2.34, 8.89, 34.8], [4.13, 9.35, 32.99], [6.56, 9.14, 32.81], [4.44, 3.77, 43.57], [2.9, 5.58, 43.05], [4.61, 6.15, 41.44], [4.41, 3.76, 41.06], [6.1, 4.35, 39.34], [4.58, 6.16, 38.98], [3.64, 4.66, 37.25], [6.06, 4.36, 36.89], [3.83, 7.05, 35.17], [3.58, 4.64, 34.79], [5.29, 5.25, 33.1], [1.07, 4.95, 32.66], [0.5, 5.86, 43.57], [5.53, 7.67, 43.05], [0.66, 8.25, 41.44], [0.46, 5.85, 41.06], [2.16, 6.45, 39.34], [0.63, 8.25, 38.98], [6.28, 6.75, 37.25], [2.12, 6.46, 36.87], [6.49, 9.15, 35.2], [6.24, 6.77, 34.8], [1.48, 7.27, 33.14], [3.81, 7.04, 32.74], [1.82, 1.67, 43.57], [0.27, 3.48, 43.05], [1.98, 4.05, 41.44], [1.78, 1.66, 41.06], [3.47, 2.25, 39.34], [1.95, 4.06, 38.98], [1.02, 2.56, 37.27], [3.43, 2.27, 36.9], [1.16, 4.95, 35.15], [0.98, 2.55, 34.82], [2.63, 3.11, 33.06], [5.08, 2.87, 32.73]], "relaxed_positions_A": [[6.31, 10.17, 7.49], [3.85, 9.75, 6.83], [3.16, 1.23, 7.92], [0.99, 1.95, 7.35], [6.24, 6.21, 8.73], [4.08, 6.26, 7.94], [3.35, 8.3, 8.54], [1.03, 8.16, 8.62], [4.4, 2.77, 9.17], [0.1, 2.55, 9.36], [1.03, 4.6, 9.72], [3.46, 4.91, 9.77], [4.19, 9.03, 10.57], [0.02, 9.26, 10.5], [0.64, 1.05, 11.03], [3.31, 1.07, 10.97], [6.56, 5.49, 12.03], [3.91, 5.48, 12.03], [3.29, 7.77, 12.42], [0.91, 8.0, 12.44], [0.01, 1.87, 13.19], [4.2, 1.94, 13.42], [3.34, 4.05, 13.73], [1.05, 3.91, 13.9], [4.33, 8.8, 14.3], [0.05, 8.66, 14.47], [0.91, 0.29, 14.79], [3.29, 0.35, 15.01], [4.2, 4.71, 15.76], [0.01, 4.94, 15.79], [0.62, 7.23, 16.17], [3.28, 7.22, 16.18], [6.56, 1.12, 17.2], [3.91, 1.11, 17.2], [3.29, 3.39, 17.59], [0.91, 3.63, 17.61], [0.01, 7.98, 18.36], [4.2, 8.05, 18.59], [3.34, 10.15, 18.9], [1.05, 10.01, 19.07], [4.33, 4.43, 19.47], [0.05, 4.29, 19.64], [0.91, 6.4, 19.96], [3.29, 6.46, 20.18], [4.2, 0.33, 20.93], [0.01, 0.57, 20.95], [0.62, 2.85, 21.34], [3.28, 2.84, 21.35], [6.56, 7.23, 22.36], [3.91, 7.22, 22.37], [3.29, 9.5, 22.76], [0.91, 9.74, 22.78], [0.01, 3.61, 23.53], [4.2, 3.67, 23.76], [3.34, 5.78, 24.07], [1.05, 5.64, 24.24], [4.33, 0.06, 24.64], [0.05, 10.4, 24.81], [0.91, 2.02, 25.13], [3.29, 2.09, 25.35], [4.2, 6.44, 26.1], [0.01, 6.68, 26.12], [0.58, 8.94, 26.47], [3.16, 8.85, 26.29], [0.11, 3.45, 27.34], [3.99, 3.05, 27.48], [3.38, 5.33, 28.28], [0.99, 5.73, 28.2], [6.48, 9.77, 28.6], [4.1, 9.7, 28.61], [3.34, 1.36, 28.87], [1.08, 1.36, 28.85], [4.5, 6.74, 30.08], [0.21, 6.12, 30.51], [0.82, 8.51, 30.41], [3.2, 8.91, 30.87], [4.22, 1.25, 31.01], [0.27, 0.56, 30.92], [6.44, 3.64, 30.83], [3.15, 4.5, 30.83], [5.8, 9.99, 43.62], [4.25, 1.32, 43.1], [5.96, 1.89, 41.49], [5.76, 9.98, 41.11], [0.89, 0.09, 39.39], [5.93, 1.9, 39.02], [5.0, 0.41, 37.3], [0.85, 0.13, 36.94], [5.15, 2.8, 35.24], [4.96, 0.41, 34.83], [0.09, 1.05, 33.1], [2.49, 0.65, 32.84], [3.17, 7.9, 43.62], [1.62, 9.71, 43.1], [3.33, 10.28, 41.49], [3.13, 7.89, 41.11], [4.83, 8.48, 39.39], [3.3, 10.29, 39.02], [2.37, 8.79, 37.3], [4.79, 8.51, 36.93], [2.56, 0.71, 35.23], [2.34, 8.82, 34.83], [4.14, 9.32, 32.99], [6.58, 9.14, 32.83], [4.49, 3.7, 43.62], [2.94, 5.51, 43.1], [4.65, 6.09, 41.49], [4.45, 3.69, 41.11], [6.14, 4.29, 39.39], [4.62, 6.09, 39.02], [3.68, 4.59, 37.29], [6.09, 4.31, 36.94], [3.86, 7.0, 35.22], [3.6, 4.6, 34.84], [5.3, 5.26, 33.19], [1.07, 4.93, 32.71], [0.54, 5.8, 43.62], [5.57, 7.61, 43.1], [0.7, 8.18, 41.49], [0.5, 5.79, 41.11], [2.2, 6.38, 39.39], [0.68, 8.19, 39.02], [6.32, 6.69, 37.3], [2.15, 6.41, 36.93], [6.51, 9.13, 35.24], [6.31, 6.75, 34.85], [1.45, 7.26, 33.12], [3.81, 7.01, 32.77], [1.86, 1.61, 43.62], [0.31, 3.42, 43.1], [2.02, 3.99, 41.49], [1.82, 1.6, 41.11], [3.51, 2.19, 39.39], [1.99, 4.0, 39.02], [1.05, 2.51, 37.32], [3.45, 2.21, 36.94], [1.2, 4.91, 35.22], [0.99, 2.5, 34.87], [2.61, 3.07, 33.1], [5.07, 2.9, 32.78]], "largest_force_eV_per_A": 0.025}, "notes_on_the_results": {"warnings": ["The Fermi level has reached r²SCAN's own conduction band, whose carriers hold it back, so the barriers are less sure. The edges are read just behind the relaxed atoms.", "A negative barrier's size isn't reliable, since the edges were corrected after the charge had settled, and the k-mesh misses the band's extremum. It means that there is little or no barrier, and that the other is about the gap.", "The joined cell has rearranged, moving an atom of Cu in Cu₂HgSiSe₄ by 1.8 Å, and another search could end elsewhere.", "The crystals have begun to react or mix, and the values include that. These atoms have lost at least half of their shortest bonds to their own crystal, and are bonded to the other: 1 Se of Cu₂HgSiSe₄ (from Cu to Mo)."]}, "run_times": ["structure search with the learned potential PET-MAD and D3 (140 atoms): 279 s on 16 vCPUs (AMD EPYC).", "r²SCAN+rVV10 potentials and edges of a bulk crystal in our DFT code (16 atoms): 11 s on 16 vCPUs (AMD EPYC).", "HSE06 band edges of a bulk crystal in our DFT code (16 atoms): 12 s on 16 vCPUs (AMD EPYC).", "r²SCAN+rVV10 relaxation of a slab in our DFT code, 3 runs (60 to 140 atoms): 96 to 1,441 s each on 16 vCPUs (AMD EPYC, Intel Xeon).", "r²SCAN+rVV10 single point of a slab in our DFT code (140 atoms): 377 s on 60 vCPUs (Intel Xeon).", "r²SCAN+rVV10 single point of a slab in our DFT code, 2 runs (60 to 80 atoms): 71 to 269 s each on 16 vCPUs (AMD EPYC, Intel Xeon)."]}